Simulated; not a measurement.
{"material": "I-42d ZnSnAs₂(110) on P6₃/mmc WS₂(0001)", "family": "junctions of semiconductors and insulators", "design": {"substrate": "WS2", "film": "ZnSnAs2", "fit": 1}, "method": "One abrupt interface between two stoichiometric slabs in vacuum, at 0 K, with the film strained to the substrate. Indices are on the axes of each space group's standard setting. Each crystal was relaxed beforehand in r²SCAN+rVV10 in VASP. The learned potential PET-MAD ranked its faces and endings, and with D3 chose the arrangement, and but for magnetic metals and some other magnets set the film's thinning and inner displacements and each slab's far face, which DFT holds as they are. r²SCAN+rVV10 in our DFT code (PAW, 480 eV, dipole correction) relaxed up to 6 Å on each side of the interface, and the same atoms of each slab alone, for up to three pairs of endings. The values are those of the pair with the highest work of separation less the cost of its two cuts, which is the potential's less what the bare slabs gain in DFT. Band edges are those of the unstrained bulk crystals in HSE06, plus any spin–orbit shift from r²SCAN in VASP, lined up by the atoms' potentials in each slab's middle, and followed to the interface along any field there.", "check_against_measurements": {"summary": "The valence offsets were compared with published measurements on 103 pairs, whatever face was measured, and the conduction offsets on 40, many of them derived from measured gaps. They were 0.91 and 0.93 eV off (root mean square). Half of the valence offsets were within 0.38 eV, but 19 missed by over 1 eV, and the worst by 3.9 eV. Sorted afterwards, those with a face that is said to be made neutral by a partly filled plane, or with a warning of a field, did no better than predicting no change, and those with a gap of over 6 eV were about 1.2 eV off. The work and the dipole are unchecked. About a fifth of the library was added after this comparison: most of its magnets, ordered alloys and semimetals, every crystal of over 24 atoms, and those with Pr, Nd or a noble gas.", "properties": {"valence offset": {"bar": "missed, with a mean error in a change of 0.92 eV, against a bar of 0.35 and 1.76 for predicting no change", "least_change_taken_as_resolved": "0.95 eV"}, "conduction offset": {"bar": "missed, with a mean error in a change of 0.70 eV, against a bar of 0.35 and 1.42 for predicting no change", "least_change_taken_as_resolved": "0.95 eV"}}}, "known_limit": "Our DFT code often warns that a k-mesh, which is shifted off Γ, lacks the crystal's symmetry. For 107 bulk crystals with that warning, the HSE06 gaps were within 0.1 eV of VASP's. Its effect on the slabs is untested.", "warnings": ["Nothing tests how far the two crystals would react in time, or whether this interface could be grown. Other faces, endings or oxygen contents can give very different values."], "substrate": {"formula": "WS2", "space_group": "P6_3/mmc", "lattice_lengths_A": [3.167, 3.167, 12.419], "face": "(0001)", "cells_in_the_ending": 1, "outer_planes_before_relaxing": "S, W at 1.6 Å", "on_the_relaxed_bare_face": "each element's outermost atom lies at a depth of 0.0 Å for S and 1.6 Å for W", "hse06_gap_eV": 1.5, "r2scan_rvv10_gap_without_spin_orbit_coupling_eV": 1.11, "spin_orbit_coupling_included": true, "bare_ionisation_energy_eV": 5.46, "bare_electron_affinity_eV": 3.95}, "film": {"formula": "ZnSnAs2", "space_group": "I-42d", "lattice_lengths_A": [5.851, 5.851, 11.709], "face": "(110)", "cells_in_the_ending": 1, "outer_planes_before_relaxing": "ZnSnAs₂, ZnSnAs₂ at 2.2 Å", "on_the_relaxed_bare_face": "each element's outermost atom lies at a depth of 0.0 Å for As, 0.7 Å for Sn and 0.8 Å for Zn", "note": "The lattice lengths are the unstrained crystal's, and the bare levels the strained film's.", "hse06_gap_eV": 0.64, "r2scan_rvv10_gap_without_spin_orbit_coupling_eV": 0.35, "spin_orbit_coupling_included": true, "bare_ionisation_energy_eV": 5.11, "bare_electron_affinity_eV": 4.47}, "fit": "2 cells of ZnSnAs₂(110) on 11 of WS₂(0001), with [1-10] along [5-4-10], in 95.6 Å² and 220 atoms; the film is strained by +2.6% and −3.8% in the plane and +1.0% along its normal", "values": {"valence_offset_eV": 0.32, "conduction_offset_eV": -0.54, "work_of_separation_J_per_m2": 0.25, "shortest_distance_across_A": 3.21, "interface_dipole_eV": -0.03, "alignment": "straddling (type I), with the lower conduction edge in ZnSnAs₂ and the higher valence edge in ZnSnAs₂"}, "standard_errors": {}, "definitions": {"valence_offset_eV": "The film's valence edge less the substrate's.", "conduction_offset_eV": "The film's conduction edge less the substrate's.", "work_of_separation_J_per_m2": "The energy to part the interface into two relaxed slabs, with the film still strained.", "shortest_distance_across_A": "The shortest distance between an atom of the substrate and one of the film.", "interface_dipole_eV": "How far joining raises the film's levels against the substrate's, from where a common vacuum level puts them."}, "search": ["the learned potential PET-MAD, with D3's dispersion, relaxed 32 placings, and has a work of separation of 0.28 J/m² for this one", "WS₂ ends, before relaxing and in one cell of its face, in S, W at 1.6 Å", "ZnSnAs₂ ends, before relaxing and in one cell of its face, in ZnSnAs₂, ZnSnAs₂ at 2.2 Å"], "other_endings": [], "bonding": "shortest distance across 3.21 Å (As–S, the film's atom first); contacts within 1.17 times their covalent radii and 0.7 Å of both atoms' shortest: none", "structure": {"cell_A": [[-1.584, 8.229, 0.0], [-11.086, -2.743, 0.0], [0.0, 0.0, 60.48]], "symbols": "S W S S W S S W S S W S S W S S W S S W S S W S S W S S W S S W S S W S S W S S W S S W S S W S S W S S W S S W S S W S S W S S W S S W S S W S S W S S W S S W S S W S S W S S W S S W S S W S S W S S W S S W S S W S S W S S W S S W S S W S S W S S W S S W S S W S As Zn Sn As As Zn Sn As As Zn Sn As As Zn Sn As As Zn Sn As As Zn Sn As As Zn Sn As As Zn Sn As As Zn Sn As As Zn Sn As As Zn Sn As As Zn Sn As As Zn Sn As As Zn Sn As As Zn Sn As As Zn Sn As As Zn Sn As As Zn Sn As As Zn Sn As As Zn Sn As As Zn Sn As As Zn Sn As", "substrate_atoms": 132, "positions_from_the_learned_potential_A": [[-7.92, 0.91, 7.18], [-9.5, 1.83, 8.74], [-7.92, 0.91, 10.3], [-9.5, 1.83, 13.35], [-7.92, 0.91, 14.91], [-9.5, 1.83, 16.48], [-7.92, 0.91, 19.56], [-9.5, 1.83, 21.12], [-7.92, 0.91, 22.68], [-9.51, 1.84, 25.73], [-7.92, 0.93, 27.29], [-9.5, 1.86, 28.85], [-9.5, 3.66, 7.18], [-11.09, 4.57, 8.74], [-9.5, 3.66, 10.3], [-11.09, 4.57, 13.35], [-9.5, 3.66, 14.91], [-11.09, 4.57, 16.48], [-9.5, 3.66, 19.56], [-11.09, 4.57, 21.12], [-9.5, 3.66, 22.68], [-11.09, 4.59, 25.73], [-9.5, 3.67, 27.29], [-11.07, 4.59, 28.84], [-4.75, 0.91, 7.18], [-6.34, 1.83, 8.74], [-4.75, 0.91, 10.3], [-6.33, 1.83, 13.35], [-4.75, 0.91, 14.91], [-6.33, 1.83, 16.48], [-4.75, 0.91, 19.56], [-6.33, 1.83, 21.12], [-4.75, 0.91, 22.68], [-6.34, 1.85, 25.73], [-4.76, 0.93, 27.3], [-6.35, 1.85, 28.85], [-6.33, 3.66, 7.18], [-7.92, 4.57, 8.74], [-6.33, 3.66, 10.3], [-7.92, 4.57, 13.35], [-6.33, 3.66, 14.91], [-7.92, 4.57, 16.48], [-6.33, 3.66, 19.56], [-7.92, 4.57, 21.12], [-6.33, 3.66, 22.68], [-7.92, 4.59, 25.73], [-6.34, 3.67, 27.3], [-7.92, 4.59, 28.86], [-7.92, 6.4, 7.18], [-7.92, -0.92, 8.74], [-7.92, 6.4, 10.3], [-7.92, -0.91, 13.35], [-7.92, 6.4, 14.91], [-7.92, -0.91, 16.48], [-7.92, 6.4, 19.56], [-7.92, -0.91, 21.12], [-7.92, 6.4, 22.68], [-7.92, -0.9, 25.73], [-7.92, 6.42, 27.3], [-7.93, -0.89, 28.87], [-1.58, 0.91, 7.18], [-3.17, 1.83, 8.74], [-1.58, 0.91, 10.3], [-3.17, 1.83, 13.35], [-1.58, 0.91, 14.91], [-3.17, 1.83, 16.48], [-1.58, 0.91, 19.56], [-3.17, 1.83, 21.12], [-1.58, 0.91, 22.68], [-3.17, 1.84, 25.74], [-1.59, 0.92, 27.3], [-3.17, 1.84, 28.87], [-3.17, 3.66, 7.18], [-4.75, 4.57, 8.74], [-3.17, 3.66, 10.3], [-4.75, 4.57, 13.35], [-3.17, 3.66, 14.91], [-4.75, 4.57, 16.48], [-3.17, 3.66, 19.56], [-4.75, 4.57, 21.12], [-3.17, 3.66, 22.68], [-4.75, 4.59, 25.74], [-3.16, 3.67, 27.3], [-4.75, 4.58, 28.86], [-4.75, 6.4, 7.18], [-4.75, -0.92, 8.74], [-4.75, 6.4, 10.3], [-4.75, -0.91, 13.35], [-4.75, 6.4, 14.91], [-4.75, -0.91, 16.48], [-4.75, 6.4, 19.56], [-4.75, -0.91, 21.12], [-4.75, 6.4, 22.68], [-4.75, -0.9, 25.74], [-4.75, 6.42, 27.31], [-4.76, -0.89, 28.86], [-9.5, -1.83, 7.18], [-11.09, -0.92, 8.74], [-9.5, -1.83, 10.3], [-11.09, -0.91, 13.35], [-9.5, -1.83, 14.91], [-11.09, -0.91, 16.48], [-9.5, -1.83, 19.56], [-11.09, -0.91, 21.12], [-9.5, -1.83, 22.68], [-11.09, -0.9, 25.73], [-9.5, -1.81, 27.29], [-11.09, -0.91, 28.85], [-11.08, 0.91, 7.18], [-1.58, 4.57, 8.74], [-11.09, 0.91, 10.3], [-1.58, 4.57, 13.35], [-11.09, 0.91, 14.91], [-1.58, 4.57, 16.48], [-11.09, 0.91, 19.56], [-1.58, 4.57, 21.12], [-11.09, 0.91, 22.68], [-1.58, 4.59, 25.74], [-11.09, 0.93, 27.31], [-1.58, 4.59, 28.88], [-1.58, 6.4, 7.18], [-3.17, 7.31, 8.74], [-1.58, 6.4, 10.3], [-3.17, 7.31, 13.35], [-1.58, 6.4, 14.91], [-3.17, 7.31, 16.48], [-1.58, 6.4, 19.56], [-3.17, 7.31, 21.12], [-1.58, 6.4, 22.68], [-3.17, 7.33, 25.74], [-1.59, 6.41, 27.3], [-3.17, 7.33, 28.87], [-5.04, 1.73, 53.26], [-3.48, -0.1, 52.6], [-4.32, 4.17, 52.62], [-5.93, 5.98, 53.3], [-1.74, 0.54, 51.03], [-6.99, 5.55, 51.11], [-6.29, 1.4, 50.98], [-7.22, -1.06, 50.82], [-5.68, 5.82, 48.99], [-3.91, 4.15, 48.84], [-3.11, 0.05, 48.86], [-4.94, 1.89, 48.77], [-7.3, -0.85, 46.88], [-1.52, 6.9, 46.79], [-7.07, 5.53, 46.79], [-1.71, 0.34, 46.68], [-4.87, 1.71, 44.79], [-3.11, 0.04, 44.69], [-3.9, 4.16, 44.69], [-5.72, 6.01, 44.6], [-1.76, 0.52, 42.7], [-7.07, 5.53, 42.61], [-1.53, 6.9, 42.61], [-7.25, -1.04, 42.51], [-5.66, 5.82, 40.62], [-3.9, 4.16, 40.51], [-3.11, 0.05, 40.51], [-4.93, 1.9, 40.43], [-7.3, -0.85, 38.52], [-6.27, 1.41, 38.43], [-7.07, 5.53, 38.43], [-1.71, 0.34, 38.33], [-4.9, 1.69, 36.44], [-3.12, 0.04, 36.36], [-3.91, 4.14, 36.35], [-5.73, 6.0, 36.23], [-1.72, 0.56, 34.38], [-0.63, 2.82, 34.15], [-1.52, 6.9, 34.28], [-7.25, -1.06, 34.14], [-5.86, 5.78, 31.95], [-4.27, 4.1, 32.6], [-3.41, -0.14, 32.56], [-5.02, 1.8, 31.96], [-11.37, 4.47, 53.26], [-9.81, 2.65, 52.6], [-9.08, -1.32, 52.62], [-10.68, 0.49, 53.3], [-8.08, 3.29, 51.03], [-0.65, 2.81, 51.11], [-1.54, 6.89, 50.98], [-2.47, 4.42, 50.82], [-10.43, 0.34, 48.99], [-8.66, -1.34, 48.84], [-9.44, 2.79, 48.86], [-11.27, 4.64, 48.77], [-2.55, 4.64, 46.88], [-6.27, 1.41, 46.79], [-0.73, 2.79, 46.79], [-8.04, 3.08, 46.68], [-11.21, 4.45, 44.79], [-9.44, 2.78, 44.69], [-8.65, -1.32, 44.69], [-10.47, 0.52, 44.6], [-8.09, 3.27, 42.7], [-0.73, 2.78, 42.61], [-6.28, 1.42, 42.61], [-2.5, 4.45, 42.51], [-10.41, 0.34, 40.62], [-8.65, -1.33, 40.51], [-9.44, 2.79, 40.51], [-11.26, 4.64, 40.43], [-2.55, 4.64, 38.52], [-1.52, 6.9, 38.43], [-0.73, 2.79, 38.43], [-8.04, 3.08, 38.33], [-11.2, 4.44, 36.47], [-9.43, 2.78, 36.34], [-8.64, -1.34, 36.34], [-10.46, 0.51, 36.24], [-8.08, 3.31, 34.32], [-6.98, 5.57, 34.14], [-6.3, 1.41, 34.22], [-2.48, 4.43, 34.19], [-10.67, 0.33, 31.93], [-9.06, -1.36, 32.55], [-9.82, 2.64, 32.5], [-11.47, 4.57, 31.95]], "relaxed_positions_A": [[-7.92, 0.91, 7.18], [-9.5, 1.83, 8.74], [-7.92, 0.91, 10.3], [-9.5, 1.83, 13.35], [-7.92, 0.91, 14.91], [-9.5, 1.83, 16.48], [-7.92, 0.91, 19.56], [-9.5, 1.83, 21.12], [-7.92, 0.91, 22.68], [-9.51, 1.84, 25.74], [-7.92, 0.93, 27.3], [-9.5, 1.85, 28.86], [-9.5, 3.66, 7.18], [-11.09, 4.57, 8.74], [-9.5, 3.66, 10.3], [-11.09, 4.57, 13.35], [-9.5, 3.66, 14.91], [-11.09, 4.57, 16.48], [-9.5, 3.66, 19.56], [-11.09, 4.57, 21.12], [-9.5, 3.66, 22.68], [-11.09, 4.59, 25.73], [-9.5, 3.68, 27.29], [-11.08, 4.59, 28.84], [-4.75, 0.91, 7.18], [-6.34, 1.83, 8.74], [-4.75, 0.91, 10.3], [-6.33, 1.83, 13.35], [-4.75, 0.91, 14.91], [-6.33, 1.83, 16.48], [-4.75, 0.91, 19.56], [-6.33, 1.83, 21.12], [-4.75, 0.91, 22.68], [-6.34, 1.85, 25.74], [-4.76, 0.94, 27.3], [-6.35, 1.85, 28.86], [-6.33, 3.66, 7.18], [-7.92, 4.57, 8.74], [-6.33, 3.66, 10.3], [-7.92, 4.57, 13.35], [-6.33, 3.66, 14.91], [-7.92, 4.57, 16.48], [-6.33, 3.66, 19.56], [-7.92, 4.57, 21.12], [-6.33, 3.66, 22.68], [-7.91, 4.6, 25.74], [-6.34, 3.68, 27.3], [-7.92, 4.59, 28.87], [-7.92, 6.4, 7.18], [-7.92, -0.92, 8.74], [-7.92, 6.4, 10.3], [-7.92, -0.91, 13.35], [-7.92, 6.4, 14.91], [-7.92, -0.91, 16.48], [-7.92, 6.4, 19.56], [-7.92, -0.91, 21.12], [-7.92, 6.4, 22.68], [-7.92, -0.9, 25.74], [-7.92, 6.42, 27.31], [-7.92, -0.9, 28.87], [-1.58, 0.91, 7.18], [-3.17, 1.83, 8.74], [-1.58, 0.91, 10.3], [-3.17, 1.83, 13.35], [-1.58, 0.91, 14.91], [-3.17, 1.83, 16.48], [-1.58, 0.91, 19.56], [-3.17, 1.83, 21.12], [-1.58, 0.91, 22.68], [-3.17, 1.85, 25.74], [-1.59, 0.93, 27.3], [-3.17, 1.84, 28.87], [-3.17, 3.66, 7.18], [-4.75, 4.57, 8.74], [-3.17, 3.66, 10.3], [-4.75, 4.57, 13.35], [-3.17, 3.66, 14.91], [-4.75, 4.57, 16.48], [-3.17, 3.66, 19.56], [-4.75, 4.57, 21.12], [-3.17, 3.66, 22.68], [-4.75, 4.59, 25.75], [-3.17, 3.67, 27.31], [-4.75, 4.58, 28.87], [-4.75, 6.4, 7.18], [-4.75, -0.92, 8.74], [-4.75, 6.4, 10.3], [-4.75, -0.91, 13.35], [-4.75, 6.4, 14.91], [-4.75, -0.91, 16.48], [-4.75, 6.4, 19.56], [-4.75, -0.91, 21.12], [-4.75, 6.4, 22.68], [-4.75, -0.9, 25.75], [-4.76, 6.42, 27.32], [-4.76, -0.88, 28.87], [-9.5, -1.83, 7.18], [-11.09, -0.92, 8.74], [-9.5, -1.83, 10.3], [-11.09, -0.91, 13.35], [-9.5, -1.83, 14.91], [-11.09, -0.91, 16.48], [-9.5, -1.83, 19.56], [-11.09, -0.91, 21.12], [-9.5, -1.83, 22.68], [-11.09, -0.9, 25.74], [-9.5, -1.81, 27.29], [-11.09, -0.91, 28.86], [-11.08, 0.91, 7.18], [-1.58, 4.57, 8.74], [-11.09, 0.91, 10.3], [-1.58, 4.57, 13.35], [-11.09, 0.91, 14.91], [-1.58, 4.57, 16.48], [-11.09, 0.91, 19.56], [-1.58, 4.57, 21.12], [-11.09, 0.91, 22.68], [-1.58, 4.59, 25.75], [-11.09, 0.93, 27.31], [-1.58, 4.59, 28.88], [-1.58, 6.4, 7.18], [-3.17, 7.31, 8.74], [-1.58, 6.4, 10.3], [-3.17, 7.31, 13.35], [-1.58, 6.4, 14.91], [-3.17, 7.31, 16.48], [-1.58, 6.4, 19.56], [-3.17, 7.31, 21.12], [-1.58, 6.4, 22.68], [-3.17, 7.33, 25.75], [-1.59, 6.41, 27.31], [-3.17, 7.33, 28.88], [-5.02, 1.71, 53.3], [-3.46, -0.11, 52.63], [-4.31, 4.15, 52.65], [-5.91, 5.96, 53.34], [-1.73, 0.53, 51.07], [-6.97, 5.54, 51.14], [-6.27, 1.39, 51.02], [-7.21, -1.08, 50.86], [-5.66, 5.81, 49.03], [-3.9, 4.14, 48.87], [-3.09, 0.04, 48.9], [-4.92, 1.88, 48.8], [-7.28, -0.86, 46.91], [-1.51, 6.89, 46.82], [-7.05, 5.52, 46.83], [-1.69, 0.32, 46.72], [-4.85, 1.69, 44.83], [-3.09, 0.03, 44.72], [-3.88, 4.15, 44.72], [-5.7, 6.0, 44.64], [-1.74, 0.51, 42.73], [-7.05, 5.51, 42.65], [-1.51, 6.89, 42.65], [-7.23, -1.05, 42.54], [-5.65, 5.81, 40.65], [-3.88, 4.14, 40.55], [-3.09, 0.03, 40.55], [-4.91, 1.88, 40.46], [-7.28, -0.86, 38.56], [-6.26, 1.4, 38.47], [-7.05, 5.52, 38.47], [-1.69, 0.32, 38.36], [-4.89, 1.69, 36.46], [-3.11, 0.03, 36.39], [-3.9, 4.13, 36.39], [-5.71, 5.99, 36.27], [-1.72, 0.56, 34.4], [-0.61, 2.82, 34.18], [-1.54, 6.88, 34.33], [-7.25, -1.07, 34.18], [-5.88, 5.78, 31.96], [-4.3, 4.1, 32.67], [-3.44, -0.15, 32.61], [-5.03, 1.82, 32.01], [-11.36, 4.46, 53.3], [-9.8, 2.63, 52.63], [-9.06, -1.33, 52.65], [-10.67, 0.48, 53.34], [-8.06, 3.27, 51.07], [-0.64, 2.79, 51.14], [-1.52, 6.88, 51.02], [-2.45, 4.41, 50.86], [-10.42, 0.32, 49.03], [-8.65, -1.35, 48.87], [-9.43, 2.78, 48.9], [-11.26, 4.62, 48.8], [-2.53, 4.62, 46.91], [-6.26, 1.4, 46.82], [-0.72, 2.78, 46.83], [-8.02, 3.07, 46.72], [-11.19, 4.44, 44.83], [-9.43, 2.77, 44.72], [-8.63, -1.34, 44.72], [-10.45, 0.51, 44.64], [-8.08, 3.25, 42.73], [-0.71, 2.77, 42.65], [-6.26, 1.4, 42.65], [-2.48, 4.44, 42.54], [-10.4, 0.32, 40.65], [-8.63, -1.34, 40.55], [-9.43, 2.78, 40.55], [-11.24, 4.62, 40.46], [-2.53, 4.62, 38.56], [-1.51, 6.89, 38.47], [-0.72, 2.78, 38.47], [-8.02, 3.07, 38.36], [-11.19, 4.43, 36.49], [-9.43, 2.77, 36.38], [-8.63, -1.35, 36.38], [-10.45, 0.5, 36.27], [-8.06, 3.32, 34.36], [-6.96, 5.57, 34.17], [-6.3, 1.39, 34.26], [-2.48, 4.41, 34.22], [-10.66, 0.33, 31.95], [-9.09, -1.37, 32.63], [-9.83, 2.64, 32.6], [-11.46, 4.58, 32.02]], "largest_force_eV_per_A": 0.03}, "run_times": ["structure search with the learned potential PET-MAD and D3 (220 atoms): 288 s on 16 vCPUs (Intel Xeon).", "r²SCAN+rVV10 potentials and edges of a bulk crystal in our DFT code, 2 runs (6 to 8 atoms): 6 to 7 s each on 16 vCPUs (AMD EPYC).", "HSE06 band edges of a bulk crystal in our DFT code, 2 runs (6 to 8 atoms): 9 to 10 s each on 16 vCPUs (AMD EPYC).", "r²SCAN+rVV10 relaxation of a slab in our DFT code, 3 runs (88 to 220 atoms): 72 to 444 s each on 16 vCPUs (AMD EPYC, Intel Xeon).", "r²SCAN+rVV10 single point of a slab in our DFT code (220 atoms): 160 s on 60 vCPUs (Intel Xeon).", "r²SCAN+rVV10 single point of a slab in our DFT code, 2 runs (88 to 132 atoms): 81 to 117 s each on 16 vCPUs (Intel Xeon)."]}